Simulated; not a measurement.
{"series": "V at the grain boundaries of Ru (hcp)", "what_changes": "the boundary", "about": "These values are gathered from the members' own records, and the series may have further members that aren't given here. A pair of members is compared in the methods that have both. The methods disagree on it if two put it in opposite orders, each by more than any stated margin, and it's otherwise too close to tell if one is within that margin. Signs are counted likewise. A percentage is null where the mean size is within the margin. Agreement between methods doesn't show that they're right.", "quantities": [{"quantity": "segregation energy, in eV: the guest's lowest form at the boundary less its lowest in the bulk, so negative where it's bound", "methods_and_checks": ["r²SCAN relaxations, from a learned potential's search, with the other methods as single points on those structures, scaled to their own lattices. They're at 0 K, with one guest in a small periodic cell. In our tests on 14 cases in metals, twice the area moved the lowest segregation energy by 0.04 eV on average (6% of the mean size, and at most 0.20 eV), and the change in the work of separation by 0.05 eV on average (5% of the mean size, and at most 0.39 eV). Harder searches on other potentials found a form over 0.05 eV lower, in the bulk or at the boundary, in none of 40 random cases, and on the faces in 1 of 40. This sort missed its lab check, of segregation energies in metals. Differences between guests' enthalpies in one metal were off by 0.43 eV, or 139% of their measured size. The median of three of our higher-energy boundaries stood for a polycrystal. Ours is the lowest site's energy at 0 K, while a measurement is made hot, and averages over many sites."], "members": [{"member": "(11-22)[1-100] symmetric tilt boundary", "r²SCAN": -0.11, "PBEsol": -0.11, "RPBE": -0.09}, {"member": "(10-12)[1-210] symmetric tilt boundary", "r²SCAN": -0.42, "PBEsol": -0.41, "RPBE": -0.36}, {"member": "(11-21)[1-100] symmetric tilt boundary", "r²SCAN": -0.33, "PBEsol": -0.31, "RPBE": -0.28}, {"member": "Σ7 (21-30)[0001] symmetric tilt boundary", "r²SCAN": -0.48, "PBEsol": -0.47, "RPBE": -0.41}], "agreement": {"margin": 0.05, "all methods": {"on_each_member's_sign": {"agree": 4, "disagree": 0}, "on_each_pair's_order": {"agree": 5, "disagree": 0, "too_close_to_tell": 1}}, "PBEsol against r²SCAN": {"on_each_member's_sign": {"agree": 4, "disagree": 0}, "on_each_pair's_order": {"agree": 6, "disagree": 0}, "mean_difference": 0.01, "mean_absolute_difference_as_percent_of_the_mean_size": 3.0, "mean_absolute_difference_in_changes_between_members_as_percent_of_their_mean_size": 5.0}, "RPBE against r²SCAN": {"on_each_member's_sign": {"agree": 4, "disagree": 0}, "on_each_pair's_order": {"agree": 5, "disagree": 0, "too_close_to_tell": 1}, "mean_difference": 0.05, "mean_absolute_difference_as_percent_of_the_mean_size": 14.9, "mean_absolute_difference_in_changes_between_members_as_percent_of_their_mean_size": 13.3}}}, {"quantity": "change in the ideal work of separation, in eV for each guest, when the boundary is parted into two free faces, with the guest in its lowest form on or just under either face", "methods_and_checks": ["r²SCAN relaxations, from a learned potential's search, with the other methods as single points on those structures, scaled to their own lattices. They're at 0 K, with one guest in a small periodic cell. In our tests on 14 cases in metals, twice the area moved the lowest segregation energy by 0.04 eV on average (6% of the mean size, and at most 0.20 eV), and the change in the work of separation by 0.05 eV on average (5% of the mean size, and at most 0.39 eV). Harder searches on other potentials found a form over 0.05 eV lower, in the bulk or at the boundary, in none of 40 random cases, and on the faces in 1 of 40. This sort passed its lab check, of the sign of a guest's effect on cohesion in metals. Most of those measurements are loose, and the size of the change is unchecked."], "members": [{"member": "(11-22)[1-100] symmetric tilt boundary", "note": "In r²SCAN, on the faces, the cell without the guest is magnetic, which may be an artefact.", "r²SCAN": -0.33, "PBEsol": -0.32, "RPBE": -0.31}, {"member": "(10-12)[1-210] symmetric tilt boundary", "r²SCAN": -0.07, "PBEsol": -0.05, "RPBE": -0.09}, {"member": "(11-21)[1-100] symmetric tilt boundary", "note": "In r²SCAN, on the faces, the cell without the guest is magnetic, which may be an artefact.", "r²SCAN": -0.03, "PBEsol": -0.05, "RPBE": -0.06}, {"member": "Σ7 (21-30)[0001] symmetric tilt boundary", "note": "In r²SCAN, PBEsol and RPBE, on the faces, the cell without the guest is magnetic, which may be an artefact.", "r²SCAN": 0.06, "PBEsol": -0.12, "RPBE": -0.07}], "agreement": {"margin": 0.05, "all methods": {"on_each_member's_sign": {"agree": 1, "disagree": 1, "too_close_to_tell": 2}, "on_each_pair's_order": {"agree": 3, "disagree": 2, "too_close_to_tell": 1}}, "PBEsol against r²SCAN": {"on_each_member's_sign": {"agree": 1, "disagree": 1, "too_close_to_tell": 2}, "on_each_pair's_order": {"agree": 3, "disagree": 2, "too_close_to_tell": 1}, "mean_difference": -0.0425, "mean_absolute_difference_as_percent_of_the_mean_size": 46.9, "mean_absolute_difference_in_changes_between_members_as_percent_of_their_mean_size": 52.1}, "RPBE against r²SCAN": {"on_each_member's_sign": {"agree": 2, "disagree": 1, "too_close_to_tell": 1}, "on_each_pair's_order": {"agree": 3, "disagree": 0, "too_close_to_tell": 3}, "mean_difference": -0.04, "mean_absolute_difference_as_percent_of_the_mean_size": 40.8, "mean_absolute_difference_in_changes_between_members_as_percent_of_their_mean_size": 38.0}}}]}